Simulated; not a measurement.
{"subject": "Segregation of Ni to the Σ3 (111)[1-10] symmetric tilt boundary of Rh (fcc)", "series": ["Guests at the Σ3 (111)[1-10] symmetric tilt boundary of Rh (fcc), in which the guest changes", "Ni at the grain boundaries of Rh (fcc), in which the boundary changes", "Ni at the Σ3 (111)[1-10] symmetric tilt boundary of fcc metals, in which the host changes"], "method": "Plane-wave PAW r²SCAN, at a cutoff of 480 eV, with no spin–orbit coupling, zero-point energy or entropy. The periodic cell has 144 sites and one guest for every 0.75 nm² of the boundary, 9.3 Å from its images. Its size is fixed, and its second boundary, whose atoms are held, is 13.2 Å away. The learned potential PET-MAD proposed forms at the boundary from 15 starts. r²SCAN relaxed 2 of those forms, mostly the likeliest to be lowest. The perfect crystal, in a cell of 108 sites, was searched likewise. The starts had the guest both on sites and in holes, and an atom that it replaces goes to the perfect crystal. A guest beside a vacancy wasn't tried, and a large one may lie lower there. Relaxations ran to 0.015 eV/Å, looser than the program's default, on 6 k-points with a Gaussian smearing of 0.25 eV. Each energy is a single point on 30 k-points, at a smearing of 0.15 eV, with a search for lower electronic states, extrapolated to no smearing. In those the program solves a few k-points and interpolates to the rest, which isn't its default, and the search's trials take a coarser mesh. The other cells' meshes are about as dense. The other methods are such single points on r²SCAN's lowest structures, scaled to their own volume of Rh: PBEsol (360 eV, lengths × 0.9943) and RPBE (360 eV, lengths × 1.0142). Neighbours are an element's atoms up to 1.25 times as far as its nearest. A segregation energy is a form's energy less that of the guest's lowest form in the perfect crystal, so a negative one means that the boundary binds it. Whether the guest would dissolve or precipitate isn't tested.", "known_errors": "In our tests on 14 cases in metals, twice the area moved the lowest segregation energy by 0.04 eV on average (6% of the mean size, and at most 0.20 eV), and the change in the work of separation by 0.05 eV on average (5% of the mean size, and at most 0.39 eV). Harder searches on other potentials found a form over 0.05 eV lower, in the bulk or at the boundary, in none of 40 random cases, and on the faces in 1 of 40.", "lab_check": "This sort missed its lab check, of segregation energies in metals. Differences between guests' enthalpies in one metal were off by 0.43 eV, or 139% of their measured size. The median of three of our higher-energy boundaries stood for a polycrystal. Ours is the lowest site's energy at 0 K, while a measurement is made hot, and averages over many sites.", "clean_boundary": {"method": "r²SCAN", "crystal": "fcc", "sigma": 3, "disorientation_deg": 60.0, "energy_J_m2": 0.133, "excess_volume_A": 0.0, "work_of_separation_J_m2": 4.39, "roomiest_hole_radius_A": 1.9, "roomiest_hole_radius_in_the_bulk_A": 1.9, "repeat_in_coincidence_cells": 1, "found_by": "A search of 3,485 trials on interatomic potentials, ranked by the learned PET-MAD, varied the grains' slide, the boundary's number of atoms and its repeat, at the crystal's composition. r²SCAN relaxed the lowest candidates, and this is the lowest of those that ended soundly, or the simplest that ties with it."}, "in_the_perfect_crystal": [{"form": "in place of Rh", "r²SCAN": {"site_without_the_guest": {"neighbours": "12 Rh at a mean 2.69 Å", "Voronoi_volume_A3": 13.7}, "guest_to_neighbours_A": {"Rh": [2.67, 2.67, 2.67, 2.67, 2.67, 2.67, 2.67, 2.67, 2.67, 2.67, 2.67, 2.67]}, "guest_Voronoi_volume_A3": 13.4, "largest_move_of_the_host_A": 0.02, "guest_Bader_charge_e": 0.26, "guest_Hirshfeld_moment_muB": 0.87}, "PBEsol": {"guest_Hirshfeld_moment_muB": 0.0}, "RPBE": {"guest_Hirshfeld_moment_muB": 0.0}}], "at_the_boundary": [{"form": "in place of Rh, 2.2 Å from the plane", "such_places_per_nm2": 31.98, "r²SCAN": {"site_without_the_guest": {"neighbours": "12 Rh at a mean 2.69 Å", "Voronoi_volume_A3": 13.7}, "guest_to_neighbours_A": {"Rh": [2.66, 2.66, 2.66, 2.67, 2.67, 2.67, 2.67, 2.67, 2.67, 2.67, 2.67, 2.67]}, "guest_Voronoi_volume_A3": 13.4, "largest_move_of_the_host_A": 0.03, "guest_Bader_charge_e": 0.28, "guest_Hirshfeld_moment_muB": 0.91, "segregation_energy_eV": -0.05}, "PBEsol": {"guest_Hirshfeld_moment_muB": 0.0}, "RPBE": {"guest_Hirshfeld_moment_muB": 0.0}}, {"form": "in place of Rh, on the plane", "such_places_per_nm2": 15.99, "r²SCAN": {"site_without_the_guest": {"neighbours": "12 Rh at a mean 2.69 Å", "Voronoi_volume_A3": 13.8}, "guest_to_neighbours_A": {"Rh": [2.67, 2.67, 2.67, 2.67, 2.67, 2.67, 2.67, 2.67, 2.67, 2.67, 2.68, 2.68]}, "guest_Voronoi_volume_A3": 13.5, "largest_move_of_the_host_A": 0.03, "guest_Bader_charge_e": 0.25, "guest_Hirshfeld_moment_muB": 0.83, "segregation_energy_eV": -0.04}}], "lowest_form": {"segregation_energy_eV": {"r²SCAN": -0.05, "PBEsol": -0.03, "RPBE": -0.03}, "agreement": "In r²SCAN, PBEsol and RPBE the value is within 0.05 eV of zero."}, "cohesion": {"method": "The cell is parted at the weakest cut that was found for the clean boundary (others may be as weak) by 13 Å of vacuum, with a dipole correction, and relaxed. The change in the work of separation is the guest's energy on the faces less that in its lowest form at the boundary (Rice and Wang's measure), so a positive one strengthens it and a negative one embrittles it. This is ideal brittle parting, with no plasticity, and it matters only as far as the guest gathers there. r²SCAN relaxed 2 of the potential's forms on the faces.", "lab_check": "This sort passed its lab check, of the sign of a guest's effect on cohesion in metals. Most of those measurements are loose, and the size of the change is unchecked.", "doubts": ["Some of these results are doubtful; see the notes after them."], "with_the_guest_in_its_lowest_form_on_or_just_under_either_face": {"form": "in place of Rh, 2.1 Å beneath the outermost plane of a face", "r²SCAN": {"site_without_the_guest": {"neighbours": "12 Rh at a mean 2.68 Å", "Voronoi_volume_A3": 13.5}, "guest_to_neighbours_A": {"Rh": [2.6, 2.6, 2.6, 2.67, 2.67, 2.67, 2.67, 2.67, 2.67, 2.67, 2.67, 2.67]}, "guest_Voronoi_volume_A3": 13.2, "largest_move_of_the_host_A": 0.06, "guest_Bader_charge_e": 0.34, "guest_Hirshfeld_moment_muB": 1.05, "change_in_work_function_eV": -0.02, "segregation_energy_eV": -0.23}, "PBEsol": {"guest_Hirshfeld_moment_muB": 0.0}, "RPBE": {"guest_Hirshfeld_moment_muB": 0.68}, "change_in_work_of_separation_eV_per_guest": {"r²SCAN": -0.18, "PBEsol": -0.04, "RPBE": -0.07}, "at_this_coverage": {"r²SCAN": {"J_m2": -0.04, "percent_of_the_clean_work": -0.9}}, "agreement": "In r²SCAN and RPBE it lowers the work of separation of the boundary. In PBEsol the value is within 0.05 eV of zero. They span 0.14 eV, or 78% of the largest."}, "with_the_guest_left_where_that_cut_finds_it": "the same form", "notes_on_the_results": {"doubts": ["In r²SCAN, on the faces, the cell without the guest is magnetic, which may be an artefact."]}}, "structure": {"about": "The lowest form at the boundary, relaxed in r²SCAN, in Å, from the guest outwards. The boundary is normal to z.", "cell": [[8.062, 4.655, 0.0], [-8.062, 4.655, 0.0], [0.0, 0.0, 26.337]], "atoms": "Ni 0.00 0.00 0.00; Rh 0.00 -1.54 -2.17; Rh -1.33 0.77 -2.17; Rh 1.34 0.77 -2.17; Rh 1.33 -2.31 0.01; Rh -1.33 2.31 0.01; Rh -2.67 0.00 0.01; Rh -1.33 -2.31 0.01; Rh 2.67 0.00 0.01; Rh 1.33 2.31 0.01; Rh 1.33 -0.77 2.19; Rh 0.00 1.54 2.19; Rh -1.33 -0.77 2.19; Rh -2.68 -1.55 -2.18; Rh 2.69 -1.55 -2.18; Rh 0.00 3.10 -2.18; Rh 2.69 1.55 2.20; Rh 0.00 -3.10 2.20; Rh -2.69 1.55 2.20; Rh 0.00 0.00 4.39; Rh -1.34 -0.77 -4.37; Rh 1.34 -0.77 -4.37; Rh 0.00 1.55 -4.37; Rh -1.34 -3.88 -2.18; Rh -4.03 0.78 -2.18; Rh 1.34 -3.88 -2.18; Rh -2.69 3.10 -2.18; Rh 4.03 0.78 -2.18; Rh 4.03 -2.33 0.01; Rh 4.03 2.33 0.01; Rh 4.03 -0.78 2.20; Rh 1.34 3.88 2.20; Rh 2.69 -3.10 2.20; Rh -1.34 3.88 2.20; Rh -4.03 -0.78 2.20; Rh -2.69 -3.10 2.20; Rh -2.69 0.00 4.40; Rh -1.34 -2.33 4.40; Rh -1.34 2.33 4.40; Rh 1.34 -2.33 4.40; Rh 2.69 0.00 4.40; Rh 1.34 2.33 4.40; Rh 0.00 -3.10 -4.37; Rh -2.68 1.55 -4.37; Rh 2.69 1.55 -4.37; Rh -5.37 0.00 0.01; Rh 5.38 0.00 0.01; Rh -2.68 -3.10 -4.37; Rh -4.03 -0.77 -4.37; Rh 2.69 -3.10 -4.37; Rh -1.34 3.88 -4.37; Rh 4.03 -0.77 -4.37; Rh -5.37 -1.55 -2.18; Rh -4.03 2.33 4.40; Rh 0.00 -4.65 4.40; Rh -4.03 -2.33 4.40; Rh 0.00 0.00 -6.57; Rh -1.34 0.78 6.59; Rh 0.00 -1.55 6.59; Rh 1.34 0.78 6.59; Rh -5.37 0.00 4.40; Rh 5.38 0.00 4.40; Rh -1.34 -2.33 -6.57; Rh -2.69 0.00 -6.57; Rh -1.34 2.33 -6.57; Rh 1.35 -2.33 -6.57; Rh 2.69 0.00 -6.57; Rh 1.35 2.33 -6.57; Rh -2.69 -1.55 6.59; Rh 0.00 3.10 6.59; Rh 2.69 -1.55 6.59; Rh -1.34 -3.88 6.59; Rh -4.03 0.78 6.59; Rh 1.34 -3.88 6.59; Rh -2.69 3.10 6.59; Rh 2.69 3.10 6.59; Rh 4.03 0.78 6.59; Rh 0.00 -4.65 -6.57; Rh -4.03 2.33 -6.57; Rh -4.03 -2.33 -6.57; Rh -6.72 -0.78 -4.37; Rh 8.06 0.00 0.01; Rh -5.37 0.00 -6.57; Rh 5.38 0.00 -6.57; Rh 0.00 -1.55 -8.76; Rh -1.34 0.78 -8.76; Rh 1.35 0.78 -8.76; Rh -1.34 -0.77 8.79; Rh 1.35 -0.77 8.79; Rh 0.00 1.55 8.79; Rh -2.68 -1.55 -8.76; Rh 0.00 3.11 -8.76; Rh 2.69 -1.55 -8.76; Rh -2.68 1.55 8.79; Rh 0.00 -3.10 8.79; Rh 2.69 1.55 8.79; Rh -4.03 0.78 -8.76; Rh -1.34 -3.88 -8.76; Rh -2.68 3.11 -8.76; Rh 1.35 -3.88 -8.76; Rh 4.04 0.78 -8.76; Rh -4.03 -0.77 8.79; Rh -2.69 -3.10 8.79; Rh 4.03 -0.78 8.79; Rh -5.37 -1.55 -8.76; Rh -5.37 1.55 8.79; Rh 0.00 0.00 10.98; Rh -1.34 -0.77 -10.96; Rh 1.35 -0.77 -10.96; Rh 0.01 1.56 -10.96; Rh -6.72 -0.77 8.79; Rh 6.72 -0.77 8.79; Rh -1.34 -2.33 10.98; Rh -2.68 0.00 10.98; Rh 1.35 -2.33 10.98; Rh -1.34 2.33 10.98; Rh 2.69 0.00 10.98; Rh 1.35 2.33 10.98; Rh 0.01 -3.10 -10.96; Rh -2.68 1.56 -10.96; Rh 2.69 1.56 -10.96; Rh -4.02 -0.77 -10.96; Rh -2.68 -3.10 -10.96; Rh -1.34 3.88 -10.96; Rh 2.69 -3.10 -10.96; Rh 4.04 -0.77 -10.96; Rh -4.03 -2.33 10.98; Rh -4.03 2.33 10.98; Rh 0.00 -4.65 10.98; Rh -5.37 0.00 10.98; Rh 5.38 0.00 10.98; Rh -6.71 -0.77 -10.96; Rh -1.34 0.78 -13.16; Rh 0.00 -1.55 -13.16; Rh 1.35 0.78 -13.16; Rh -2.68 -1.55 -13.16; Rh 2.69 -1.55 -13.16; Rh 0.00 3.11 -13.16; Rh -1.34 -3.88 -13.16; Rh -4.03 0.78 -13.16; Rh 4.03 0.78 -13.16; Rh -5.37 -1.55 -13.16; Rh 5.38 -1.55 -13.16; Rh -6.71 0.78 -13.16"}, "run_times": ["relaxations with the learned potential PET-MAD, which propose the guest's sites, 3 runs (108 to 144 atoms): 122 to 150 s each on 16 vCPUs (AMD EPYC).", "r²SCAN relaxation, 3 runs (108 to 109 atoms): 153 to 916 s each on 8 vCPUs (AMD EPYC).", "r²SCAN single point, with a search for lower electronic states, in the DFT code (108 atoms): 36 s on one H200.", "r²SCAN single point, with a search for lower electronic states, in the DFT code, 2 runs (108 to 144 atoms): 611 to 1,850 s each on 16 vCPUs (AMD EPYC, Intel Xeon 6975P-C).", "PBEsol stresses of the perfect crystal, for its lattice, in the DFT code (1 atoms): 6 s on 16 vCPUs (AMD EPYC).", "PBEsol single point, with a search for lower electronic states, in the DFT code (108 atoms): 27 s on one H200.", "PBEsol single point, with a search for lower electronic states, in the DFT code (108 atoms): 264 s on 8 vCPUs (AMD EPYC).", "RPBE stresses of the perfect crystal, for its lattice, in the DFT code (1 atoms): 5 s on 16 vCPUs (AMD EPYC).", "RPBE single point, with a search for lower electronic states, in the DFT code (108 atoms): 28 s on one H200.", "RPBE single point, with a search for lower electronic states, in the DFT code (108 atoms): 424 s on 8 vCPUs (AMD EPYC).", "r²SCAN relaxation, 4 runs (144 atoms): 124 to 1,738 s each on 16 vCPUs (AMD EPYC, Intel Xeon).", "r²SCAN single point, with a search for lower electronic states, in the DFT code, 2 runs (144 atoms): 1,219 to 2,357 s each on 32 vCPUs (AMD EPYC, Intel Xeon).", "PBEsol single point, with a search for lower electronic states, in the DFT code, 3 runs (144 atoms): 31 to 73 s each on one H100.", "PBEsol single point, with a search for lower electronic states, in the DFT code (144 atoms): 566 s on 16 vCPUs (Intel Xeon).", "RPBE single point, with a search for lower electronic states, in the DFT code, 3 runs (144 atoms): 41 to 57 s each on one H100.", "RPBE single point, with a search for lower electronic states, in the DFT code (144 atoms): 2,218 s on 16 vCPUs (Intel Xeon).", "r²SCAN relaxation, in which at least one calculation stopped for want of memory: 1,373 s on 16 vCPUs (Intel Xeon).", "r²SCAN relaxation (144 atoms): 681 s on 32 vCPUs (Intel Xeon).", "r²SCAN relaxation, 3 runs (144 atoms): 34 to 41 s each on one H100.", "r²SCAN single point, with a search for lower electronic states, in the DFT code, 3 runs (144 atoms): 93 to 127 s each on one H100."]}